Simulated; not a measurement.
{"formula": "Sc8PtIn3", "space_group": "P6_3mc", "property": "magnetic ground state among collinear orders", "method": {"name": "r²SCAN", "program": "dft", "known_error": "On metals with no moment on V to Ni or in an f shell in our tests, it told rightly whether a magnet has a net moment or is an antiferromagnet in 4 of 7, gave moments to 7 of 18 that have no magnetic order, and made weak magnets' moments several times too large. Its competing phases and elements may have used any of our builds. Put on one zero, their energies agreed within 0.13 meV per atom in nine of ten, but about one magnetic run in fifty ended in another state."}, "notes": ["The moments are spins alone, and a site's is that within a sphere whose radius is about 0.4 of its atom's shortest bond.", "A label such as Sc1 counts that element's sites, in the structure's order.", "The values with spin–orbit coupling rest on a further run, with no atom moved and the spins started along c. All the others leave it out."], "caution": "Some of these results are doubtful; see the notes after them.", "values": {"magnetic_order": "antiferromagnetic", "kind_of_order_is_decided_in_this_method": false, "net_moment_μB_per_formula_unit": 0.0, "site_moments_μB": {"Sc1": [0.3, -0.3], "Sc3": [0.05, -0.05]}, "with_spin_orbit": {"sizes_of_spin_moments_μB": {"Sc": {"from": 0.0, "to": 0.32}}}, "without_it_on_the_same_k_points": {"sizes_of_spin_moments_μB": {"Sc": {"from": 0.0, "to": 0.32}}}, "list_of_orders": [{"order": "the ground state's order (spins opposed in none of the Sc1–Sc1 pairs at 3.22 Å and 2/3 at 9.84 Å)", "energy_meV_per_magnetic_atom": -4.2}, {"order": "parallel spins", "energy_meV_per_magnetic_atom": 0}, {"order": "spins opposed in half of the Sc1–Sc1 pairs at 3.22 Å and 2/3 at 9.84 Å", "energy_meV_per_magnetic_atom": 3.8}, {"order": "spins opposed in half of the Sc1–Sc1 pairs at 3.22 Å and none at 9.84 Å (0.2 μB on only half of the Sc)", "energy_meV_per_magnetic_atom": 5.7}]}, "structure": {"cell": {"a": 9.841, "c": 6.432}, "sites": [["Sc", "2a", 0, 0, 0], ["Sc", "2b", "1/3", "2/3", 0.1224], ["Sc", "6c", 0.1746, 0.8254, 0.7682], ["Sc", "6c", 0.4746, 0.5254, 0.4903], ["Pt", "2b", "1/3", "2/3", 0.7152], ["In", "6c", 0.1642, 0.8358, 0.245]], "relaxed_in": "r²SCAN", "starting_structure": "a guess, made by putting other elements into another crystal's structure, and relaxing or resizing it with learned potentials"}, "ground_state": {"method": "r²SCAN", "program": "dft", "energy_above_hull_meV_per_atom": 0}, "notes_on_the_results": {"notes": ["By their coarse meshes of k-points, the list's energies can be several meV off.", "The magnetic order is undecided, since the lowest states are too close to rank with confidence. One of them has a net moment of 0.7 μB per formula unit, and the values are for another. Spins are parallel out to 9.65 Å, and opposed in 2/3 of the Sc1–Sc1 pairs at 9.84 Å and in 2/3 at 10.35 Å. The spins form alternating (100) layers, 8.5 Å apart. DFT often gives a metal weak moments that the real one lacks, so this one's may not be real.", "This is the lowest state found from seven collinear starts. The list's distances and energies, per magnetic atom, are from rougher runs with fewer k-points, on the structure relaxed from parallel spins. With the full k-points, and relaxed only where that promised a gain, this state lies 3.9 meV per magnetic atom below parallel spins. Relaxing this order promised next to no gain, so its structure is the one to which the parallel start relaxed. The list leaves out the state without moments, which lies at +8.0. The atoms that count as magnetic here are 1/8 of the Sc."]}}